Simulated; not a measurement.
{"material": "P4/mmm NbRu(111) on R-3m SrCN₂(01-12)", "family": "metals on semiconductors and insulators", "design": {"substrate": "SrCN2", "film": "NbRu", "fit": 1}, "method": "One abrupt interface between two stoichiometric slabs in vacuum, at 0 K, with the film strained to the substrate. Indices are on the axes of each space group's standard setting. Each crystal was relaxed beforehand in r²SCAN+rVV10 in VASP. The learned potential PET-MAD ranked its faces and endings, and with D3 chose the arrangement, and but for magnetic metals and some other magnets set the film's thinning and inner displacements and each slab's far face, which DFT holds as they are. r²SCAN+rVV10 in our DFT code (PAW, 480 eV, dipole correction) relaxed up to 6 Å on each side of the interface, and the same atoms of each slab alone, for up to three pairs of endings. The values are those of the pair with the highest work of separation less the cost of its two cuts, which is the potential's less what the bare slabs gain in DFT. That pair's bare film is then compared, by its shape, with a table, made once beforehand, of the substrates that this library's calculations relaxed for the same cut of its face. Here the most like of them lies clearly above the lowest in a cell that tiles this one, of those with no more paired anions. So the film is also started from that lowest slab, strained to fit, and relaxed and run in the same way as the search's. It ends 0.07 J/m² lower, so the work of separation, the film's bare levels and the dipole are that film's. Band edges are those of the unstrained bulk crystals in HSE06, plus any spin–orbit shift, lined up by the atoms' potentials in each slab's middle, and followed to the interface along any field there. The spin–orbit shifts of SrCN₂ are from r²SCAN in VASP.", "check_against_measurements": {"summary": "The barriers were compared with published measurements on 249 pairs, whatever face was measured and with a pair's two barriers related by its measured gap, and were 0.45 eV off for electrons and 0.53 for holes (root mean square), with the largest misses on wide gaps. Their differences between two substrates under one metal beat predicting none, though for electrons only narrowly without the gaps of over 5 eV, but those between two metals on one substrate didn't: they were 0.44 eV off against 0.38, though 70% of those measured at 0.2 eV or more had the right sign. The works were compared with those of 62 pairs, mostly from liquid drops on ceramics or glass and then raised by 28% (the median by which the solid metals' calculated surface energies exceed their liquids' measured surface tensions), and were 0.76 J/m² too high on average, most of all on nitrides, SiC and diamond, and their differences were worse than predicting none (1.04 against 0.54 J/m²). The dipole is unchecked. Where two metals' barriers were calculated to differ by 0.65 eV or more, the measured difference was typically a third of that, so a ranking of metals is the calculation's, and may not hold in real contacts. The 25 electron barriers that were calculated at 0.6 eV or less, with 1.5 eV or more for holes, were 0.5 eV too low on average. About a fifth of the library was added after this comparison: most of its magnets, ordered alloys and semimetals, every crystal of over 24 atoms, and those with Pr, Nd or a noble gas. Eleven electron barriers with those metals, seven of them Cr's, were then 0.77 eV off, or 0.43 without Cr on BN, which was 2.2 eV too low. Three more were stopped unfinished.", "properties": {"electron barrier": {"bar": "missed, with an error in a change of substrate of 0.63 eV, against a bar of 0.40 and 1.31 for predicting no change", "least_change_taken_as_resolved": "0.65 eV"}, "hole barrier": {"bar": "missed, with an error in a change of substrate of 0.80 eV, against a bar of 0.40 and 1.71 for predicting no change", "least_change_taken_as_resolved": "0.8 eV"}}, "failed": {"a barrier's change between two metals on one substrate": "an error of 0.44 eV, against a bar of 0.40 and 0.38 for predicting no change", "work of separation": "an error in a change of 1.04 J/m², against a bar of 0.45 and 0.54 for predicting no change"}}, "known_limit": "Against measurements of liquid metals on crystals with a gap, this method's works of separation did worse than predicting no change. They are those of ideal, clean faces, and can be many times the measured ones, above all on diamond, SiC and nitrides. Our DFT code often warns that a k-mesh, which is shifted off Γ, lacks the crystal's symmetry. For 107 bulk crystals with that warning, the HSE06 gaps were within 0.1 eV of VASP's. Its effect on the slabs is untested.", "warnings": ["Nothing tests how far the two crystals would react in time, or whether this interface could be grown. Other faces, endings or oxygen contents can give very different values."], "caution": "Some of these results are doubtful; see the notes after them.", "substrate": {"formula": "SrCN2", "space_group": "R-3m", "lattice_lengths_A": [3.952, 3.952, 15.122], "face": "(01-12)", "cells_in_the_ending": 1, "outer_planes_before_relaxing": "N, SrC at 0.5 Å, N at 1.0 Å", "on_the_relaxed_bare_face": "each element's outermost atom lies at a depth of 0.0 Å for N, 0.4 Å for C and 0.4 Å for Sr", "hse06_gap_eV": 4.41, "r2scan_rvv10_gap_without_spin_orbit_coupling_eV": 3.46, "spin_orbit_coupling_included": true, "bare_ionisation_energy_eV": 5.09, "bare_electron_affinity_eV": 0.68}, "film": {"formula": "NbRu", "space_group": "P4/mmm", "lattice_lengths_A": [3.039, 3.039, 3.399], "face": "(111)", "cells_in_the_ending": 1, "outer_planes_before_relaxing": "Nb, Ru at 0.9 Å, Nb at 1.8 Å, Ru at 2.7 Å", "on_the_relaxed_bare_face": "each element's outermost atom lies at a depth of 0.0 Å for Nb and 0.8 Å for Ru", "note": "The lattice lengths are the unstrained crystal's, and the bare levels the strained film's.", "bare_work_function_eV": 3.54}, "fit": "5 cells of NbRu(111) on 4 of SrCN₂(01-12), with [11-2] along [2-1-10], in 87.5 Å² and 166 atoms; the film is strained by +3.0% and −1.7% in the plane and −0.8% along its normal", "values": {"electron_barrier_eV": 1.22, "hole_barrier_eV": 3.18, "work_of_separation_J_per_m2": 1.51, "shortest_distance_across_A": 2.15, "interface_dipole_eV": 1.64}, "standard_errors": {}, "definitions": {"electron_barrier_eV": "The substrate's conduction edge less the Fermi level.", "hole_barrier_eV": "The Fermi level less the substrate's valence edge.", "work_of_separation_J_per_m2": "The energy to part the interface into two relaxed slabs, with the film still strained.", "shortest_distance_across_A": "The shortest distance between an atom of the substrate and one of the film.", "interface_dipole_eV": "How far joining raises the film's levels against the substrate's, from where a common vacuum level puts them."}, "search": ["the learned potential PET-MAD, with D3's dispersion, relaxed 32 placings of 2 pairs of endings, and has a work of separation of 1.75 J/m² for this one, against its own bare slabs", "SrCN₂ ends, before relaxing and in one cell of its face, in N, SrC at 0.5 Å, N at 1.0 Å", "NbRu ends, before relaxing and in one cell of its face, in Nb, Ru at 0.9 Å, Nb at 1.8 Å, Ru at 2.7 Å"], "other_endings": ["with NbRu ending in Ru, Nb at 0.9 Å, Ru at 1.8 Å, Nb at 2.7 Å, the search's own cells rank 0.11 J/m² behind in the same DFT, and that pair was taken no further"], "bonding": "shortest distance across 2.15 Å (Nb–N, the film's atom first); contacts within 1.17 times their covalent radii and 0.7 Å of both atoms' shortest: Nb–N 5.7 per nm² at 2.15–2.22 Å, Nb–C 3.4 per nm² at 2.24–2.66 Å, Ru–Sr 4.6 per nm² at 3.55–3.73 Å", "structure": {"cell_A": [[-7.904, 0.0, 0.0], [-3.952, -11.066, 0.0], [0.0, 0.0, 43.2]], "symbols": "N Sr C N N Sr C N N Sr C N N Sr C N N Sr C N N Sr C N N Sr C N N Sr C N N Sr C N N Sr C N N Sr C N N Sr C N N Sr C N N Sr C N N Sr C N N Sr C N N Sr C N N Sr C N N Sr C N N Sr C N N Sr C N N Sr C N N Sr C N N Sr C N Ru Nb Ru Nb Ru Nb Ru Nb Ru Nb Ru Nb Ru Nb Ru Nb Ru Nb Ru Nb Ru Nb Ru Nb Ru Nb Ru Nb Ru Nb Ru Nb Ru Nb Ru Nb Ru Nb Ru Nb Ru Nb Ru Nb Ru Nb Ru Nb Ru Nb Ru Nb Ru Nb Ru Nb Ru Nb Ru Nb Ru Nb Ru Nb Ru Nb Ru Nb Ru Nb", "substrate_atoms": 96, "positions_from_the_learned_potential_A": [[-3.95, -3.23, 6.69], [-5.93, -1.69, 7.08], [-7.9, -4.4, 7.04], [-7.9, -5.58, 7.42], [-5.93, -1.78, 9.65], [-7.9, -0.14, 10.08], [-5.93, -2.91, 10.12], [-5.93, -4.04, 10.6], [-3.95, -0.35, 12.72], [-5.93, -4.23, 13.22], [-7.9, -1.47, 13.22], [-7.9, -2.59, 13.73], [-5.93, -4.47, 15.83], [-7.9, -2.82, 16.34], [-5.93, -0.06, 16.34], [-5.93, -1.18, 16.85], [-3.97, -2.98, 19.07], [-5.93, -1.3, 19.36], [-7.97, -4.08, 19.55], [-7.99, -5.21, 20.04], [-5.83, -1.09, 22.99], [-7.9, -5.05, 22.6], [-5.85, -2.32, 23.11], [-5.87, -3.55, 23.09], [-7.9, -3.23, 6.69], [-1.97, -1.69, 7.08], [-3.95, -4.4, 7.04], [-3.95, -5.58, 7.42], [-1.98, -1.78, 9.65], [-3.95, -0.14, 10.08], [-1.98, -2.91, 10.12], [-1.98, -4.04, 10.6], [-7.9, -0.35, 12.72], [-1.98, -4.23, 13.22], [-3.95, -1.47, 13.22], [-3.95, -2.59, 13.73], [-1.98, -4.47, 15.83], [-3.95, -2.82, 16.34], [-1.98, -0.06, 16.34], [-1.98, -1.18, 16.85], [-7.92, -2.95, 19.08], [-2.0, -1.25, 19.37], [-3.87, -4.09, 19.6], [-3.79, -5.2, 20.14], [-2.09, -1.04, 21.99], [-3.81, -5.08, 22.73], [-1.99, -2.12, 22.52], [-1.87, -3.24, 23.05], [-3.95, -8.76, 6.69], [-5.93, -7.22, 7.08], [-7.9, -9.93, 7.04], [-3.95, -0.04, 7.42], [-5.93, -7.31, 9.65], [-7.9, -5.67, 10.08], [-5.93, -8.44, 10.12], [-5.93, -9.57, 10.6], [-3.95, -5.88, 12.72], [-5.93, -9.77, 13.22], [-7.9, -7.0, 13.22], [-7.9, -8.12, 13.73], [-5.93, -10.0, 15.83], [-7.9, -8.36, 16.34], [-5.93, -5.59, 16.34], [-5.93, -6.71, 16.85], [-4.0, -8.48, 19.01], [-5.9, -6.73, 19.41], [-7.9, -9.59, 19.47], [-7.96, -10.73, 19.94], [-5.87, -6.63, 22.1], [-7.91, -10.37, 22.51], [-5.84, -7.74, 22.57], [-5.81, -8.91, 23.01], [-7.9, -8.76, 6.69], [-9.88, -7.22, 7.08], [-3.95, -9.93, 7.04], [-7.9, -0.04, 7.42], [-9.88, -7.31, 9.65], [-3.95, -5.67, 10.08], [-9.88, -8.44, 10.12], [-9.88, -9.57, 10.6], [-7.9, -5.88, 12.72], [-9.88, -9.77, 13.22], [-3.95, -7.0, 13.22], [-3.95, -8.12, 13.73], [-9.88, -10.0, 15.83], [-3.95, -8.36, 16.34], [-9.88, -5.59, 16.34], [-9.88, -6.71, 16.85], [-7.82, -8.45, 19.03], [-9.87, -6.93, 19.4], [-3.97, -9.62, 19.47], [-3.94, -10.76, 19.94], [-9.77, -6.77, 23.03], [-3.96, -10.61, 22.51], [-9.88, -7.88, 22.47], [-9.98, -8.91, 21.86], [-0.29, -0.29, 36.51], [-1.62, -2.51, 35.98], [-6.87, -2.51, 34.87], [-0.3, -0.29, 34.14], [-1.61, -2.51, 33.24], [-6.89, -2.51, 32.24], [-0.31, -0.29, 31.38], [-1.72, -2.51, 30.48], [-7.03, -2.5, 29.55], [-0.41, -0.3, 28.61], [-1.78, -2.51, 27.83], [-7.07, -2.45, 26.77], [-0.58, -0.24, 25.99], [-5.85, -4.27, 25.25], [-8.19, -9.15, 36.51], [-5.58, -0.3, 35.98], [-2.92, -0.3, 34.87], [-8.2, -9.15, 34.14], [-5.56, -0.29, 33.24], [-2.94, -0.29, 32.24], [-8.21, -9.14, 31.38], [-5.67, -0.29, 30.48], [-3.04, -0.29, 29.5], [-8.35, -9.14, 28.67], [-5.64, -0.26, 27.83], [-3.07, -0.27, 26.64], [-8.36, -9.12, 26.07], [-1.71, -2.66, 25.13], [-4.24, -6.93, 36.51], [-5.58, -9.15, 35.98], [-10.82, -9.15, 34.87], [-4.25, -6.93, 34.14], [-5.56, -9.15, 33.24], [-10.84, -9.15, 32.24], [-4.26, -6.93, 31.38], [-5.67, -9.14, 30.48], [-11.01, -9.14, 29.48], [-4.4, -6.94, 28.66], [-5.76, -9.13, 27.81], [-10.99, -9.21, 26.65], [-4.4, -6.96, 26.1], [-5.79, -0.56, 25.24], [-8.19, -4.72, 36.51], [-9.53, -6.93, 35.98], [-6.87, -6.94, 34.87], [-8.2, -4.72, 34.14], [-9.51, -6.93, 33.24], [-6.89, -6.93, 32.24], [-8.21, -4.72, 31.38], [-9.63, -6.93, 30.48], [-7.04, -6.94, 29.49], [-8.34, -4.7, 28.68], [-9.68, -6.96, 27.82], [-7.02, -6.88, 26.67], [-8.43, -4.78, 26.12], [-5.74, -9.01, 25.14], [-4.24, -2.51, 36.51], [-5.58, -4.72, 35.98], [-2.92, -4.72, 34.87], [-4.25, -2.51, 34.14], [-5.56, -4.72, 33.24], [-2.94, -4.72, 32.24], [-4.26, -2.51, 31.38], [-5.67, -4.72, 30.48], [-3.08, -4.73, 29.49], [-4.41, -2.5, 28.69], [-5.72, -4.73, 27.83], [-3.1, -4.76, 26.68], [-4.26, -2.49, 26.14], [-9.66, -6.99, 25.15]], "relaxed_positions_A": [[-3.95, -3.23, 6.69], [-5.93, -1.69, 7.08], [-7.9, -4.4, 7.04], [-7.9, -5.58, 7.42], [-5.93, -1.78, 9.65], [-7.9, -0.14, 10.08], [-5.93, -2.91, 10.12], [-5.93, -4.04, 10.6], [-3.95, -0.35, 12.72], [-5.93, -4.23, 13.22], [-7.9, -1.47, 13.22], [-7.9, -2.59, 13.73], [-5.93, -4.47, 15.83], [-7.9, -2.82, 16.34], [-5.93, -0.06, 16.34], [-5.93, -1.18, 16.85], [-3.93, -3.07, 18.98], [-5.92, -1.46, 19.57], [-7.99, -4.17, 19.42], [-8.04, -5.31, 19.88], [-5.94, -1.11, 22.76], [-7.91, -5.07, 22.48], [-5.96, -2.34, 23.27], [-5.96, -3.57, 22.81], [-7.9, -3.23, 6.69], [-1.97, -1.69, 7.08], [-3.95, -4.4, 7.04], [-3.95, -5.58, 7.42], [-1.98, -1.78, 9.65], [-3.95, -0.14, 10.08], [-1.98, -2.91, 10.12], [-1.98, -4.04, 10.6], [-7.9, -0.35, 12.72], [-1.98, -4.23, 13.22], [-3.95, -1.47, 13.22], [-3.95, -2.59, 13.73], [-1.98, -4.47, 15.83], [-3.95, -2.82, 16.34], [-1.98, -0.06, 16.34], [-1.98, -1.18, 16.85], [-7.94, -3.03, 18.98], [-2.0, -1.32, 19.38], [-3.84, -4.18, 19.5], [-3.76, -5.29, 20.03], [-2.04, -1.03, 21.92], [-3.92, -5.1, 22.69], [-1.98, -2.14, 22.4], [-1.91, -3.27, 22.91], [-3.95, -8.76, 6.69], [-5.93, -7.22, 7.08], [-7.9, -9.93, 7.04], [-3.95, -0.04, 7.42], [-5.93, -7.31, 9.65], [-7.9, -5.67, 10.08], [-5.93, -8.44, 10.12], [-5.93, -9.57, 10.6], [-3.95, -5.88, 12.72], [-5.93, -9.77, 13.22], [-7.9, -7.0, 13.22], [-7.9, -8.12, 13.73], [-5.93, -10.0, 15.83], [-7.9, -8.36, 16.34], [-5.93, -5.59, 16.34], [-5.93, -6.71, 16.85], [-4.04, -8.55, 18.92], [-5.9, -6.78, 19.4], [-7.88, -9.69, 19.38], [-7.97, -10.82, 19.83], [-5.93, -6.7, 21.96], [-7.96, -10.48, 22.51], [-5.9, -7.8, 22.46], [-5.87, -8.95, 22.93], [-7.9, -8.76, 6.69], [-9.88, -7.22, 7.08], [-3.95, -9.93, 7.04], [-7.9, -0.04, 7.42], [-9.88, -7.31, 9.65], [-3.95, -5.67, 10.08], [-9.88, -8.44, 10.12], [-9.88, -9.57, 10.6], [-7.9, -5.88, 12.72], [-9.88, -9.77, 13.22], [-3.95, -7.0, 13.22], [-3.95, -8.12, 13.73], [-9.88, -10.0, 15.83], [-3.95, -8.36, 16.34], [-9.88, -5.59, 16.34], [-9.88, -6.71, 16.85], [-7.79, -8.54, 18.94], [-9.87, -7.08, 19.46], [-3.97, -9.7, 19.35], [-3.91, -10.85, 19.79], [-9.8, -6.78, 22.92], [-3.92, -10.56, 22.41], [-9.86, -7.88, 22.32], [-9.92, -8.88, 21.65], [-0.27, -0.26, 36.39], [-1.61, -2.48, 35.85], [-6.85, -2.48, 34.74], [-0.28, -0.26, 34.01], [-1.59, -2.47, 33.12], [-6.87, -2.47, 32.12], [-0.29, -0.26, 31.26], [-1.7, -2.47, 30.36], [-7.08, -2.46, 29.47], [-0.43, -0.26, 28.48], [-1.83, -2.46, 27.74], [-7.11, -2.42, 26.72], [-0.6, -0.22, 25.91], [-5.96, -3.9, 24.95], [-8.17, -9.11, 36.39], [-5.56, -0.26, 35.85], [-2.9, -0.26, 34.74], [-8.18, -9.11, 34.01], [-5.54, -0.26, 33.12], [-2.92, -0.26, 32.12], [-8.2, -9.11, 31.26], [-5.66, -0.26, 30.36], [-3.05, -0.24, 29.38], [-8.41, -9.09, 28.54], [-5.71, -0.24, 27.68], [-3.13, -0.2, 26.56], [-8.36, -9.13, 25.93], [-1.73, -2.58, 25.01], [-4.22, -6.9, 36.39], [-5.56, -9.12, 35.85], [-10.8, -9.12, 34.74], [-4.23, -6.9, 34.01], [-5.54, -9.11, 33.12], [-10.83, -9.11, 32.12], [-4.24, -6.9, 31.26], [-5.66, -9.11, 30.36], [-11.09, -9.09, 29.3], [-4.42, -6.91, 28.5], [-5.78, -9.09, 27.69], [-10.97, -9.16, 26.46], [-4.39, -6.85, 25.95], [-5.91, -0.85, 24.94], [-8.17, -4.69, 36.39], [-9.51, -6.9, 35.85], [-6.85, -6.9, 34.74], [-8.18, -4.69, 34.01], [-9.49, -6.9, 33.12], [-6.87, -6.9, 32.12], [-8.2, -4.69, 31.26], [-9.61, -6.9, 30.36], [-7.05, -6.91, 29.35], [-8.34, -4.67, 28.54], [-9.67, -6.9, 27.69], [-7.0, -6.82, 26.49], [-8.45, -4.68, 25.96], [-5.77, -8.98, 25.08], [-4.22, -2.48, 36.39], [-5.56, -4.69, 35.85], [-2.9, -4.69, 34.74], [-4.23, -2.47, 34.01], [-5.54, -4.69, 33.12], [-2.92, -4.69, 32.12], [-4.24, -2.47, 31.26], [-5.66, -4.69, 30.36], [-3.09, -4.69, 29.36], [-4.43, -2.45, 28.63], [-5.74, -4.66, 27.68], [-3.14, -4.73, 26.6], [-4.2, -2.46, 26.09], [-9.68, -6.99, 25.07]], "largest_force_eV_per_A": 0.068}, "notes_on_the_results": {"warnings": ["The joined cell has rearranged, moving an atom of N in SrCN₂ by 1.5 Å, and another search could end elsewhere.", "The joined cell is the search's own, and wasn't started again from the lower bare film, so it may not be the lowest. A lower one would have a higher work, and could have another line-up and dipole.", "The comparison with measurements had each search's own bare slabs and joined cell, so it doesn't test a work that is found this way."]}, "run_times": ["structure search with the learned potential PET-MAD and D3 (166 atoms): 421 s on 16 vCPUs (AMD EPYC).", "r²SCAN+rVV10 potentials and edges of a bulk crystal in our DFT code (4 atoms): 8 s on 16 vCPUs (AMD EPYC).", "HSE06 band edges of a bulk crystal in our DFT code (4 atoms): 6 s on 16 vCPUs (AMD EPYC).", "r²SCAN+rVV10 relaxation of a slab in our DFT code, 5 runs (70 to 166 atoms): 78 to 887 s each on 16 vCPUs (AMD EPYC, Intel Xeon).", "r²SCAN+rVV10 single point of a slab in our DFT code, 2 runs (166 atoms): 303 to 425 s each on 60 vCPUs (Intel Xeon).", "r²SCAN+rVV10 single point of a slab in our DFT code, 3 runs (70 to 96 atoms): 39 to 78 s each on 16 vCPUs (AMD EPYC).", "r²SCAN+rVV10 relaxation of the film that starts from the table's slab in our DFT code (70 atoms): 258 s on 16 vCPUs (Intel Xeon).", "r²SCAN+rVV10 single point of the film that starts from the table's slab in our DFT code (70 atoms): 123 s on 16 vCPUs (Intel Xeon).", "HSE06 band edges of SrCN₂, at listed points and over the zone, in our DFT code (4 atoms): 12 s on 16 vCPUs (AMD EPYC)."]}